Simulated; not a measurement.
{"material": "Fd-3m Ge(100) on C2/m Al₂O₃(100)", "family": "junctions of semiconductors and insulators", "design": {"substrate": "Al2O3 C2/m", "film": "Ge", "fit": 1}, "method": "One abrupt interface between two stoichiometric slabs in vacuum, at 0 K, with the film strained to the substrate. Indices are on the axes of each space group's standard setting. Each crystal was relaxed beforehand in r²SCAN+rVV10 in VASP. The learned potential PET-MAD ranked its faces and endings, and with D3 chose the arrangement, and but for magnetic metals and some other magnets set the film's thinning and inner displacements and each slab's far face, which DFT holds as they are. r²SCAN+rVV10 in our DFT code (PAW, 480 eV, dipole correction) relaxed up to 6 Å on each side of the interface, and the same atoms of each slab alone, for up to three pairs of endings. The values are those of the pair with the highest work of separation less the cost of its two cuts, which is the potential's less what the bare slabs gain in DFT. Band edges are those of the unstrained bulk crystals in HSE06, plus any spin–orbit shift from r²SCAN in VASP, lined up by the atoms' potentials in each slab's middle, and followed to the interface along any field there.", "check_against_measurements": {"summary": "The valence offsets were compared with published measurements on 103 pairs, whatever face was measured, and the conduction offsets on 40, many of them derived from measured gaps. They were 0.91 and 0.93 eV off (root mean square). Half of the valence offsets were within 0.38 eV, but 19 missed by over 1 eV, and the worst by 3.9 eV. Sorted afterwards, those with a face that is said to be made neutral by a partly filled plane, or with a warning of a field, did no better than predicting no change, and those with a gap of over 6 eV were about 1.2 eV off. The work and the dipole are unchecked. About a fifth of the library was added after this comparison: most of its magnets, ordered alloys and semimetals, every crystal of over 24 atoms, and those with Pr, Nd or a noble gas.", "properties": {"valence offset": {"bar": "missed, with a mean error in a change of 0.92 eV, against a bar of 0.35 and 1.76 for predicting no change", "least_change_taken_as_resolved": "0.95 eV"}, "conduction offset": {"bar": "missed, with a mean error in a change of 0.70 eV, against a bar of 0.35 and 1.42 for predicting no change", "least_change_taken_as_resolved": "0.95 eV"}}}, "known_limit": "Our DFT code often warns that a k-mesh, which is shifted off Γ, lacks the crystal's symmetry. For 107 bulk crystals with that warning, the HSE06 gaps were within 0.1 eV of VASP's. Its effect on the slabs is untested.", "warnings": ["Nothing tests how far the two crystals would react in time, or whether this interface could be grown. Other faces, endings or oxygen contents can give very different values."], "substrate": {"formula": "Al2O3", "space_group": "C2/m", "lattice_lengths_A": [11.754, 2.903, 5.61], "face": "(100)", "cells_in_the_ending": 1, "outer_planes_before_relaxing": "AlO₂, Al at 0.9 Å, O₂ at 2.0 Å", "on_the_relaxed_bare_face": "each element's outermost atom lies at a depth of 0.0 Å for O and 0.3 Å for Al", "hse06_gap_eV": 6.64, "r2scan_rvv10_gap_without_spin_orbit_coupling_eV": 5.57, "spin_orbit_coupling_included": false, "bare_ionisation_energy_eV": 7.94, "bare_electron_affinity_eV": 1.3}, "film": {"formula": "Ge", "space_group": "Fd-3m", "lattice_lengths_A": [5.658, 5.658, 5.658], "face": "(100)", "cells_in_the_ending": 1, "outer_planes_before_relaxing": "Ge, Ge at 1.4 Å, Ge at 2.8 Å", "note": "The lattice lengths are the unstrained crystal's, and the bare levels the strained film's.", "hse06_gap_eV": 0.67, "r2scan_rvv10_gap_without_spin_orbit_coupling_eV": 0.44, "spin_orbit_coupling_included": true, "bare_ionisation_energy_eV": 4.57, "bare_electron_affinity_eV": 3.9}, "fit": "2 cells of Ge(100) on 2 of Al₂O₃(100), with [010] along [001], in 32.6 Å² and 116 atoms; the film is strained by +2.6% and −0.9% in the plane and −0.7% along its normal", "values": {"valence_offset_eV": 3.1, "conduction_offset_eV": -2.86, "work_of_separation_J_per_m2": 0.37, "shortest_distance_across_A": 2.68, "interface_dipole_eV": -0.26, "alignment": "straddling (type I), with the lower conduction edge in Ge and the higher valence edge in Ge"}, "standard_errors": {}, "definitions": {"valence_offset_eV": "The film's valence edge less the substrate's.", "conduction_offset_eV": "The film's conduction edge less the substrate's.", "work_of_separation_J_per_m2": "The energy to part the interface into two relaxed slabs, with the film still strained.", "shortest_distance_across_A": "The shortest distance between an atom of the substrate and one of the film.", "interface_dipole_eV": "How far joining raises the film's levels against the substrate's, from where a common vacuum level puts them."}, "search": ["the learned potential PET-MAD, with D3's dispersion, relaxed 32 placings, and has a work of separation of 0.35 J/m² for this one", "Al₂O₃ ends, before relaxing and in one cell of its face, in AlO₂, Al at 0.9 Å, O₂ at 2.0 Å", "Ge ends, before relaxing and in one cell of its face, in Ge, Ge at 1.4 Å, Ge at 2.8 Å", "the far face of Ge, away from the interface, is capped with hydrogen, which the count of atoms includes"], "other_endings": [], "bonding": "shortest distance across 2.68 Å (Ge–Al, the film's atom first); contacts within 1.17 times their covalent radii and 0.7 Å of both atoms' shortest: Ge–Al 3.1 per nm² at 2.68 Å", "structure": {"cell_A": [[0.0, 5.61, 0.0], [-5.806, 0.0, 0.0], [0.0, 0.0, 60.48]], "symbols": "O O Al Al O O Al Al O O O O Al Al O O Al Al O O O O Al Al O O Al Al O O O O Al Al O O Al Al O O O O Al Al O O Al Al O O O O Al Al O O Al Al O O O O Al Al O O Al Al O O O O Al Al O O Al Al O O Ge Ge Ge Ge Ge Ge Ge Ge Ge Ge Ge Ge Ge Ge Ge Ge H H Ge Ge Ge Ge Ge Ge Ge Ge Ge Ge Ge Ge Ge Ge Ge Ge H H", "substrate_atoms": 80, "positions_from_the_learned_potential_A": [[-1.45, 1.14, 7.44], [-1.45, 4.31, 7.46], [-2.9, 5.53, 7.7], [-1.45, 2.72, 8.28], [-2.9, 2.7, 9.29], [-2.9, 5.56, 9.52], [-1.45, 5.52, 10.48], [-2.9, 2.8, 11.17], [-1.45, 3.97, 11.27], [-1.45, 1.45, 11.37], [-2.9, 2.64, 13.12], [-0.0, 0.11, 13.25], [-1.45, 1.28, 13.29], [-2.9, 4.16, 14.06], [-1.45, 4.11, 15.04], [-1.45, 1.41, 15.15], [-2.9, 1.36, 16.13], [-1.45, 4.23, 16.9], [-2.9, 5.41, 16.94], [-0.0, 2.88, 17.07], [-1.45, 4.06, 18.82], [-1.45, 1.53, 18.95], [-2.9, 2.71, 18.99], [-1.45, 5.59, 19.76], [-2.9, 5.54, 20.74], [-2.9, 2.83, 20.85], [-1.45, 2.78, 21.83], [-2.9, 0.05, 22.6], [-1.45, 1.23, 22.64], [-1.45, 4.31, 22.77], [-2.91, 5.49, 24.52], [-5.8, 2.97, 24.64], [-1.45, 4.14, 24.7], [-2.91, 1.41, 25.42], [-1.46, 1.37, 26.37], [-1.46, 4.25, 26.57], [-0.01, 4.23, 27.58], [-1.44, 1.41, 28.17], [-0.04, 2.66, 28.39], [-0.02, 0.18, 28.44], [-4.35, 1.14, 7.44], [-4.35, 4.31, 7.46], [-5.81, 5.53, 7.7], [-4.35, 2.72, 8.28], [-5.81, 2.7, 9.29], [-5.8, 5.56, 9.52], [-4.35, 5.52, 10.48], [-5.8, 2.8, 11.17], [-4.35, 3.97, 11.27], [-4.35, 1.45, 11.37], [-5.81, 2.64, 13.12], [-2.9, 0.11, 13.25], [-4.35, 1.28, 13.29], [0.0, 4.16, 14.06], [-4.35, 4.11, 15.04], [-4.35, 1.41, 15.15], [0.0, 1.36, 16.13], [-4.35, 4.23, 16.9], [0.0, 5.41, 16.94], [-2.9, 2.88, 17.07], [-4.35, 4.06, 18.82], [-4.35, 1.53, 18.95], [0.0, 2.71, 18.99], [-4.35, 5.59, 19.76], [0.0, 5.54, 20.74], [0.0, 2.83, 20.85], [-4.35, 2.78, 21.83], [0.0, 0.05, 22.6], [-4.35, 1.23, 22.64], [-4.35, 4.31, 22.77], [-5.8, 5.49, 24.52], [-2.91, 2.97, 24.63], [-4.35, 4.14, 24.71], [-5.79, 1.41, 25.43], [-4.35, 1.37, 26.43], [-4.35, 4.25, 26.6], [-2.89, 4.21, 27.59], [-4.37, 1.42, 28.29], [-2.88, 2.63, 28.41], [-2.86, 0.15, 28.51], [-3.5, 0.64, 52.09], [-4.94, 4.84, 50.72], [-3.49, 3.43, 49.32], [-2.05, 4.83, 47.91], [-3.5, 0.63, 46.51], [-2.05, 2.03, 45.1], [-0.6, 0.63, 43.7], [-2.05, 4.83, 42.29], [-3.5, 0.63, 40.89], [-4.95, 4.83, 39.49], [-3.5, 3.43, 38.08], [-2.05, 4.83, 36.68], [-3.5, 0.63, 35.22], [-5.01, 4.78, 33.84], [-3.51, 3.41, 32.41], [-2.67, 5.51, 31.43], [-2.72, 5.36, 53.04], [-4.3, 1.54, 53.02], [-0.6, 3.44, 52.09], [-2.04, 2.03, 50.72], [-0.59, 0.63, 49.32], [-4.95, 2.03, 47.91], [-0.6, 3.43, 46.51], [-4.95, 4.83, 45.1], [-3.5, 3.43, 43.7], [-4.95, 2.03, 42.29], [-0.6, 3.43, 40.89], [-2.05, 2.03, 39.49], [-0.6, 0.63, 38.08], [-4.95, 2.03, 36.68], [-0.59, 3.43, 35.31], [-1.98, 2.08, 33.84], [-0.51, 0.68, 32.38], [-4.47, 1.64, 30.95], [-5.62, 2.55, 53.04], [-1.4, 4.34, 53.02]], "relaxed_positions_A": [[-1.45, 1.14, 7.44], [-1.45, 4.31, 7.46], [-2.9, 5.53, 7.7], [-1.45, 2.72, 8.28], [-2.9, 2.7, 9.29], [-2.9, 5.56, 9.52], [-1.45, 5.52, 10.48], [-2.9, 2.8, 11.17], [-1.45, 3.97, 11.27], [-1.45, 1.45, 11.37], [-2.9, 2.64, 13.12], [0.0, 0.11, 13.25], [-1.45, 1.28, 13.29], [-2.9, 4.16, 14.06], [-1.45, 4.11, 15.04], [-1.45, 1.41, 15.15], [-2.9, 1.36, 16.13], [-1.45, 4.23, 16.9], [-2.9, 5.41, 16.94], [0.0, 2.88, 17.07], [-1.45, 4.06, 18.82], [-1.45, 1.53, 18.95], [-2.9, 2.71, 18.99], [-1.45, 5.59, 19.76], [-2.9, 5.54, 20.74], [-2.9, 2.83, 20.85], [-1.45, 2.78, 21.83], [-2.9, 0.05, 22.6], [-1.45, 1.23, 22.64], [-1.45, 4.31, 22.77], [-2.91, 5.49, 24.52], [-5.8, 2.97, 24.65], [-1.45, 4.14, 24.71], [-2.92, 1.41, 25.43], [-1.46, 1.37, 26.38], [-1.46, 4.25, 26.58], [-0.01, 4.24, 27.58], [-1.45, 1.42, 28.18], [-0.04, 2.66, 28.39], [-0.03, 0.19, 28.44], [-4.35, 1.14, 7.44], [-4.35, 4.31, 7.46], [-5.81, 5.53, 7.7], [-4.35, 2.72, 8.28], [-5.81, 2.7, 9.29], [-5.8, 5.56, 9.52], [-4.35, 5.52, 10.48], [-5.8, 2.8, 11.17], [-4.35, 3.97, 11.27], [-4.35, 1.45, 11.37], [-5.81, 2.64, 13.12], [-2.9, 0.11, 13.25], [-4.35, 1.28, 13.29], [0.0, 4.16, 14.06], [-4.35, 4.11, 15.04], [-4.35, 1.41, 15.15], [0.0, 1.36, 16.13], [-4.35, 4.23, 16.9], [0.0, 5.41, 16.94], [-2.9, 2.88, 17.07], [-4.35, 4.06, 18.82], [-4.35, 1.53, 18.95], [0.0, 2.71, 18.99], [-4.35, 5.59, 19.76], [0.0, 5.54, 20.74], [0.0, 2.83, 20.85], [-4.35, 2.78, 21.83], [0.0, 0.05, 22.6], [-4.35, 1.23, 22.64], [-4.35, 4.31, 22.77], [-5.8, 5.49, 24.53], [-2.91, 2.97, 24.64], [-4.35, 4.14, 24.71], [-5.8, 1.41, 25.44], [-4.35, 1.38, 26.43], [-4.35, 4.25, 26.6], [-2.9, 4.22, 27.6], [-4.37, 1.43, 28.3], [-2.88, 2.64, 28.41], [-2.87, 0.15, 28.51], [-3.47, 0.59, 52.08], [-4.91, 4.79, 50.71], [-3.47, 3.38, 49.31], [-2.02, 4.79, 47.9], [-3.47, 0.58, 46.49], [-2.02, 1.98, 45.09], [-0.57, 0.58, 43.68], [-2.02, 4.78, 42.28], [-3.47, 0.58, 40.88], [-4.92, 4.78, 39.47], [-3.47, 3.38, 38.07], [-2.02, 4.78, 36.66], [-3.48, 0.58, 35.21], [-5.0, 4.75, 33.85], [-3.49, 3.39, 32.42], [-2.64, 5.51, 31.48], [-2.69, 5.31, 53.03], [-4.27, 1.49, 53.0], [-0.57, 3.4, 52.08], [-2.01, 1.98, 50.71], [-0.56, 0.58, 49.31], [-4.92, 1.98, 47.9], [-0.57, 3.38, 46.49], [-4.92, 4.78, 45.09], [-3.47, 3.38, 43.68], [-4.92, 1.98, 42.28], [-0.57, 3.38, 40.88], [-2.02, 1.98, 39.47], [-0.57, 0.58, 38.07], [-4.92, 1.98, 36.66], [-0.56, 3.37, 35.31], [-1.99, 2.04, 33.84], [-0.47, 0.67, 32.38], [-4.45, 1.63, 30.97], [-5.59, 2.5, 53.03], [-1.37, 4.3, 53.0]], "largest_force_eV_per_A": 0.055}, "run_times": ["structure search with the learned potential PET-MAD and D3 (116 atoms): 243 s on 16 vCPUs (AMD EPYC).", "r²SCAN+rVV10 potentials and edges of a bulk crystal in our DFT code, 2 runs (2 to 10 atoms): 3 to 5 s each on 16 vCPUs (AMD EPYC, Intel Xeon).", "HSE06 band edges of a bulk crystal in our DFT code, 2 runs (2 to 10 atoms): 4 to 27 s each on 16 vCPUs (AMD EPYC, Intel Xeon).", "r²SCAN+rVV10 relaxation of a slab in our DFT code, 3 runs (36 to 116 atoms): 71 to 424 s each on 16 vCPUs (Intel Xeon).", "r²SCAN+rVV10 single point of a slab in our DFT code, 3 runs (36 to 116 atoms): 24 to 178 s each on 16 vCPUs (Intel Xeon)."]}